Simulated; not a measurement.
{"material": "I4/m Nb₅Te₄(100) on Fm-3m ZrO₂(110)", "family": "metals on semiconductors and insulators", "design": {"substrate": "ZrO2 Fm-3m", "film": "Nb5Te4", "fit": 1}, "method": "One abrupt interface between two stoichiometric slabs in vacuum, at 0 K, with the film strained to the substrate. Each crystal was relaxed beforehand in r²SCAN+rVV10 in VASP. The learned potential PET-MAD ranked its faces and endings, and with D3 chose the arrangement, and but for a ferromagnet set the film's thinning and inner displacements and each slab's far face, which DFT holds as they are. r²SCAN+rVV10 in our DFT code (PAW, 480 eV, dipole correction) relaxed up to 6 Å on each side of the interface, and the same atoms of each slab alone, for up to three pairs of endings. The values are those of the pair with the highest work of separation less what its two cuts cost in the potential. Band edges are those of the unstrained bulk crystals in HSE06, plus any spin–orbit shift from r²SCAN in VASP, lined up by the atoms' potentials in each slab's middle, and followed to the interface along any field there.", "check_against_measurements": {"summary": "The barriers were compared with published measurements on 249 pairs, whatever face was measured and with a pair's two barriers related by its measured gap, and were 0.45 eV off for electrons and 0.53 for holes (root mean square), with the largest misses on wide gaps. Their differences between two substrates under one metal beat predicting none, though for electrons only narrowly without the gaps of over 5 eV, but those between two metals on one substrate didn't: they were 0.44 eV off against 0.38, though 70% of those measured at 0.2 eV or more had the right sign. The works were compared with those of 62 pairs, mostly from liquid drops on ceramics or glass and then raised by 28% (the median by which the solid metals' calculated surface energies exceed their liquids' measured surface tensions), and were 0.76 J/m² too high on average, most of all on nitrides, SiC and diamond, and their differences were worse than predicting none (1.04 against 0.54 J/m²). The dipole is unchecked. Where two metals' barriers were calculated to differ by 0.65 eV or more, the measured difference was typically a third of that, so a ranking of metals is the calculation's, and may not hold in real contacts. The 25 electron barriers that were calculated at 0.6 eV or less, with 1.5 eV or more for holes, were 0.5 eV too low on average. About a fifth of the library was added after this comparison: most of its magnets, ordered alloys and semimetals, every crystal of over 24 atoms, and those with Pr, Nd or a noble gas. Eleven electron barriers with those metals, seven of them Cr's, were then 0.77 eV off, or 0.43 without Cr on BN, which was 2.2 eV too low. Three more were stopped unfinished.", "properties": {"electron barrier": {"bar": "missed, with an error in a change of substrate of 0.63 eV, against a bar of 0.40 and 1.31 for predicting no change", "least_change_taken_as_resolved": "0.65 eV"}, "hole barrier": {"bar": "missed, with an error in a change of substrate of 0.80 eV, against a bar of 0.40 and 1.71 for predicting no change", "least_change_taken_as_resolved": "0.8 eV"}}, "failed": {"a barrier's change between two metals on one substrate": "an error of 0.44 eV, against a bar of 0.40 and 0.38 for predicting no change", "work of separation": "an error in a change of 1.04 J/m², against a bar of 0.45 and 0.54 for predicting no change"}}, "known_limit": "Against measurements of liquid metals on crystals with a gap, this method's works of separation did worse than predicting no change. They are those of ideal, clean faces, and can be many times the measured ones, above all on diamond, SiC and nitrides. Our DFT code often warns that a k-mesh, which is shifted off Γ, lacks the crystal's symmetry. For 107 bulk crystals with that warning, the HSE06 gaps were within 0.1 eV of VASP's. Its effect on the slabs is untested.", "warnings": ["Nothing tests whether the two crystals would react, or whether this interface could be grown. Other faces, endings or oxygen contents can give very different values."], "caution": "Some of these results are doubtful; see the notes after them.", "substrate": {"formula": "ZrO2", "space_group": "Fm-3m", "lattice_lengths_A": [5.081, 5.081, 5.081], "face": "(110)", "cells_in_the_ending": 1, "outer_planes_before_relaxing": "ZrO₂, ZrO₂ at 1.8 Å", "hse06_gap_eV": 5.0, "spin_orbit_coupling_included": true, "bare_ionisation_energy_eV": 6.52, "bare_electron_affinity_eV": 1.53}, "film": {"formula": "Nb5Te4", "space_group": "I4/m", "lattice_lengths_A": [10.336, 10.336, 3.685], "face": "(100)", "cells_in_the_ending": 1, "outer_planes_before_relaxing": "Te, Nb at 1.0 Å, Nb at 1.7 Å, Te at 2.3 Å", "bare_work_function_eV": 4.07}, "fit": "1 cell of Nb₅Te₄(100) on 2 of ZrO₂(110), with [001] along [1-10], in 36.5 Å² and 93 atoms; the film is strained by −1.7% and −2.5% in the plane and +2.2% along its normal", "values": {"electron_barrier_eV": 0.47, "hole_barrier_eV": 4.53, "work_of_separation_J_per_m2": 0.45, "shortest_distance_across_A": 2.21, "interface_dipole_eV": 2.07}, "standard_errors": {"electron_barrier_eV": 0.2, "hole_barrier_eV": 0.2}, "definitions": {"electron_barrier_eV": "The substrate's conduction edge less the Fermi level.", "hole_barrier_eV": "The Fermi level less the substrate's valence edge.", "work_of_separation_J_per_m2": "The energy to part the interface into two relaxed slabs, with the film still strained.", "shortest_distance_across_A": "The shortest distance between an atom of the substrate and one of the film.", "interface_dipole_eV": "How far joining raises the film's levels against the substrate's, from where a common vacuum level puts them.", "standard_errors": "Rough allowances for tied endings, a field in a slab or charge in r²SCAN's bands. They aren't statistical, and leave out the method's own error."}, "search": ["the learned potential PET-MAD, with D3's dispersion, relaxed 32 placings, and has a work of separation of 0.79 J/m² for this one", "ZrO₂ ends, before relaxing and in one cell of its face, in ZrO₂, ZrO₂ at 1.8 Å", "Nb₅Te₄ ends, before relaxing and in one cell of its face, in Te, Nb at 1.0 Å, Nb at 1.7 Å, Te at 2.3 Å"], "other_endings": [], "bonding": "shortest distance across 2.21 Å (Nb–O, the film's atom first); contacts within 1.17 times their covalent radii and 0.7 Å of both atoms' shortest: Nb–O 2.7 per nm² at 2.21 Å, Te–Zr 2.7 per nm² at 2.93 Å", "structure": {"cell_A": [[3.593, 0.0, 0.0], [0.0, 10.161, 0.0], [0.0, 0.0, 50.4]], "symbols": "Zr O O Zr O O Zr O O Zr O O Zr O O Zr O O Zr O O Zr O O Zr O O Zr O O Zr O O Zr O O Zr O O Zr O O Zr O O Zr O O Zr O O Zr O O Zr O O Zr O O Zr O O Zr O O Te Nb Nb Te Nb Te Nb Nb Te Te Nb Nb Te Nb Te Nb Nb Te Te Nb Nb Te Nb Te Nb Nb Te", "substrate_atoms": 66, "positions_from_the_learned_potential_A": [[0.0, 10.16, 6.84], [1.8, 1.23, 6.57], [1.8, 3.86, 6.57], [1.8, 2.54, 8.23], [0.0, 3.8, 8.41], [0.0, 1.27, 8.41], [3.59, 0.0, 10.28], [1.8, 1.27, 10.2], [1.8, 3.82, 10.2], [1.8, 2.54, 11.99], [0.0, 3.81, 11.99], [0.0, 1.27, 11.99], [0.0, 0.0, 13.79], [1.8, 1.27, 13.79], [1.8, 3.81, 13.79], [1.8, 2.54, 15.59], [0.0, 3.81, 15.59], [0.0, 1.27, 15.59], [0.0, 0.0, 17.38], [1.8, 1.27, 17.38], [1.8, 3.81, 17.38], [1.8, 2.54, 19.18], [0.0, 3.81, 19.18], [0.0, 1.27, 19.18], [0.01, 10.12, 20.86], [1.79, 1.45, 20.98], [1.8, 3.98, 21.25], [1.79, 2.37, 22.81], [3.59, 3.47, 23.49], [3.59, 1.08, 22.67], [3.59, 10.05, 24.32], [1.79, 1.22, 24.46], [1.79, 4.13, 25.85], [0.0, 5.08, 6.84], [1.8, 6.31, 6.57], [1.8, 8.94, 6.57], [1.8, 7.62, 8.23], [0.0, 8.88, 8.41], [0.0, 6.35, 8.41], [3.59, 5.08, 10.28], [1.8, 6.35, 10.2], [1.8, 8.9, 10.2], [1.8, 7.62, 11.99], [0.0, 8.89, 11.99], [0.0, 6.35, 11.99], [0.0, 5.08, 13.79], [1.8, 6.35, 13.79], [1.8, 8.89, 13.79], [1.8, 7.62, 15.59], [0.0, 8.89, 15.59], [0.0, 6.35, 15.59], [0.0, 5.08, 17.38], [1.8, 6.35, 17.38], [1.8, 8.89, 17.38], [1.8, 7.62, 19.18], [0.0, 8.89, 19.18], [0.0, 6.35, 19.18], [0.0, 5.19, 20.92], [1.8, 6.5, 21.01], [1.8, 9.07, 20.94], [1.8, 7.46, 23.02], [0.0, 8.61, 22.77], [0.0, 6.03, 22.87], [0.0, 5.0, 24.77], [1.8, 6.2, 24.65], [1.8, 8.9, 24.6], [3.59, 3.05, 43.83], [1.79, 1.39, 42.23], [1.79, 3.86, 41.68], [3.59, 9.58, 41.13], [3.59, 2.22, 40.19], [3.59, 5.17, 39.87], [1.79, 0.29, 39.09], [1.79, 3.56, 38.35], [1.79, 7.89, 38.13], [3.59, 1.62, 37.35], [3.59, 6.02, 37.1], [3.59, 9.17, 36.35], [1.79, 4.35, 35.7], [1.79, 7.3, 35.09], [1.79, 0.08, 34.47], [3.59, 5.43, 33.83], [3.59, 8.57, 33.07], [3.58, 2.84, 32.73], [1.79, 6.69, 32.08], [1.79, 0.91, 31.71], [1.79, 4.2, 30.96], [3.59, 9.2, 30.36], [3.59, 2.37, 29.82], [3.59, 5.3, 28.97], [1.79, 0.52, 28.89], [1.79, 3.44, 27.76], [3.58, 1.4, 26.94]], "relaxed_positions_A": [[0.0, 10.16, 6.84], [1.8, 1.23, 6.57], [1.8, 3.86, 6.57], [1.8, 2.54, 8.23], [0.0, 3.8, 8.41], [0.0, 1.27, 8.41], [3.59, 0.0, 10.28], [1.8, 1.27, 10.2], [1.8, 3.82, 10.2], [1.8, 2.54, 11.99], [0.0, 3.81, 11.99], [0.0, 1.27, 11.99], [0.0, 0.0, 13.79], [1.8, 1.27, 13.79], [1.8, 3.81, 13.79], [1.8, 2.54, 15.59], [0.0, 3.81, 15.59], [0.0, 1.27, 15.59], [0.0, 0.0, 17.38], [1.8, 1.27, 17.38], [1.8, 3.81, 17.38], [1.8, 2.54, 19.18], [0.0, 3.81, 19.18], [0.0, 1.27, 19.18], [0.0, 10.11, 20.89], [1.8, 1.47, 20.96], [1.8, 4.0, 21.22], [1.8, 2.37, 22.82], [3.59, 3.47, 23.46], [3.59, 1.08, 22.65], [3.59, 10.04, 24.31], [1.8, 1.18, 24.4], [1.8, 4.06, 25.82], [0.0, 5.08, 6.84], [1.8, 6.31, 6.57], [1.8, 8.94, 6.57], [1.8, 7.62, 8.23], [0.0, 8.88, 8.41], [0.0, 6.35, 8.41], [3.59, 5.08, 10.28], [1.8, 6.35, 10.2], [1.8, 8.9, 10.2], [1.8, 7.62, 11.99], [0.0, 8.89, 11.99], [0.0, 6.35, 11.99], [0.0, 5.08, 13.79], [1.8, 6.35, 13.79], [1.8, 8.89, 13.79], [1.8, 7.62, 15.59], [0.0, 8.89, 15.59], [0.0, 6.35, 15.59], [0.0, 5.08, 17.38], [1.8, 6.35, 17.38], [1.8, 8.89, 17.38], [1.8, 7.62, 19.18], [0.0, 8.89, 19.18], [0.0, 6.35, 19.18], [-0.0, 5.21, 20.98], [1.8, 6.54, 21.01], [1.8, 9.1, 20.86], [1.8, 7.4, 23.09], [0.0, 8.6, 22.72], [-0.0, 6.01, 22.9], [-0.0, 4.9, 24.88], [1.8, 6.17, 24.69], [1.8, 8.87, 24.57], [3.59, 3.45, 44.05], [1.79, 1.78, 42.46], [1.8, 4.26, 41.9], [3.59, 9.97, 41.35], [3.59, 2.61, 40.41], [3.59, 5.57, 40.09], [1.8, 0.69, 39.31], [1.8, 3.95, 38.58], [1.79, 8.28, 38.35], [3.59, 2.02, 37.57], [3.59, 6.42, 37.33], [3.59, 9.56, 36.57], [1.79, 4.75, 35.92], [1.79, 7.69, 35.31], [1.8, 0.48, 34.7], [3.59, 5.83, 34.05], [3.59, 8.97, 33.3], [3.59, 3.27, 32.98], [1.79, 7.07, 32.26], [1.8, 1.31, 32.05], [1.8, 4.56, 31.16], [3.59, 9.78, 30.64], [3.59, 2.63, 30.11], [3.59, 5.38, 29.03], [1.8, 0.89, 28.87], [1.8, 3.37, 27.92], [3.59, 1.31, 26.87]], "largest_force_eV_per_A": 0.079}, "notes_on_the_results": {"warnings": ["The Fermi level has reached r²SCAN's own conduction band, whose carriers hold it back, so the barriers are less sure. The edges are read just behind the relaxed atoms.", "The interface has rearranged, moving an atom of O in ZrO₂ by 1.3 Å. The work includes that, and another search could end elsewhere."]}, "run_times": ["structure search with the learned potential PET-MAD and D3 (93 atoms): 177 s on 16 vCPUs (Intel Xeon).", "r²SCAN+rVV10 potentials and edges of a bulk crystal in our DFT code (3 atoms): 3 s on 16 vCPUs (AMD EPYC).", "HSE06 band edges of a bulk crystal in our DFT code (3 atoms): 7 s on 16 vCPUs (Intel Xeon).", "r²SCAN+rVV10 relaxation of a slab in our DFT code, 3 runs (27 to 93 atoms): 40 to 282 s each on 16 vCPUs (AMD EPYC, Intel Xeon).", "r²SCAN+rVV10 single point of a slab in our DFT code, 3 runs (27 to 93 atoms): 29 to 252 s each on 16 vCPUs (AMD EPYC)."]}